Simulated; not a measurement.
{"formula": "YPt5Sn2", "space_group": "Immm", "property": "Bader charges", "method": {"name": "r²SCAN, with Bader's analysis of the density", "program": "our DFT code", "known_error": "In our tests on over 100 crystals, our DFT code's and VASP's mean charges of an element differed by 0.01 e in the median, and by about 0.3 e at most, in perchlorates, where our DFT code's match a calculation with all the electrons."}, "notes": ["Sites are numbered by element in the order of the structure's list, and are given only where an element's atoms differ by 0.05 e or more.", "A Bader charge is not an oxidation state: in a salt it's usually smaller, and in an alloy it also counts how the atoms share the space.", "Our own script averages the atoms' charges, and gives any maximum of the density on a bond between two like atoms of a non-metal or metalloid to those atoms.", "Electrons between the atoms, as in an electride, count as an atom's unless the density has a maximum there.", "The values leave out spin–orbit coupling."], "caution": "The crystal's structure or ground state is in some doubt; see the notes after the results.", "structure": {"cell": {"a": 4.204, "b": 5.647, "c": 12.86}, "sites": [["Y", "2a", 0, 0, 0], ["Pt", "2d", 0.5, 0, 0.5], ["Pt", "8l", 0, 0.2426, 0.3854], ["Sn", "4j", 0.5, 0, 0.2861]], "relaxed_in": "r²SCAN", "starting_structure": "a guess, made by putting other elements into a known structure and scaling its cell"}, "values": {"mean_charges_e": {"Y": 1.84, "Pt": -0.78, "Sn": 1.03}, "charges_of_unlike_sites_e": {"Pt1": -0.58, "Pt2": -0.83}, "mean_basin_volumes_Å3": {"Y": 13.4, "Pt": 21.0, "Sn": 17.1}}, "ground_state": {"method": "r²SCAN", "program": "our DFT code", "energy_above_hull_meV_per_atom": 73, "magnetic_order": "none"}, "notes_on_the_results": {"notes": ["The remaining notes are on the crystal's structure and ground state.", "The crystal's relaxation moved far from the starting structure."]}, "run_times": {"this_property": ["Our DFT code, r²SCAN single point with Bader charges (8 atoms, 576 k-points): 26 s on 4 vCPUs (AMD EPYC)."]}}